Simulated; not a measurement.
{"series": "The (110) films of CuAl2 (θ phase) with both faces ending in Al that, as cut, lies 1.35 Å above the next layer, of Al, with O on the upper face", "what_changes": "the thickness", "about": "These values are gathered from the members' own records, and the series may have further members that aren't given here. A pair of members is compared in the methods that have both. The methods disagree on it if two put it in opposite orders, each by more than any stated margin, and it's otherwise too close to tell if one is within that margin. Signs are counted likewise. A percentage is null where the mean size is within the margin. Agreement between methods doesn't show that they're right.", "quantities": [{"quantity": "the ballistic conductance per area along [001], in 1/(fΩ m²)", "methods_and_checks": ["Plane-wave DFT in VASP, for perfect, free-standing cuts through the crystal, relaxed in r²SCAN, and scaled to each other method's lattice. The cover has one atom in each repeat of the bare film, or 4.9 per nm². It's perfectly ordered, so it changes the bands but scatters nothing. Its atoms lie 4.8 Å apart, in rows that are 4.2 Å apart and run at 0° to [001] and 61° to [1-1-1]. Sizes are nominal. The ballistic conductance counts the open channels at 300 K, and isn't a resistivity. It hasn't been checked against measurements."], "members": [{"member": "0.57 nm, of Al6Cu2O", "r²SCAN": 0.378, "PBEsol": 0.438, "RPBE": 0.432}, {"member": "0.99 nm, of Al10Cu4O", "r²SCAN": 0.568, "PBEsol": 0.563, "RPBE": 0.555}, {"member": "1.84 nm, of Al18Cu8O", "r²SCAN": 0.626, "PBEsol": 0.627, "RPBE": 0.591}, {"member": "3.11 nm, of Al30Cu14O", "r²SCAN": 0.638, "PBEsol": 0.685, "RPBE": 0.674}], "agreement": {"margin": 0.03, "all methods": {"on_each_member's_sign": {"agree": 4, "disagree": 0}, "on_each_pair's_order": {"agree": 5, "disagree": 0, "too_close_to_tell": 1}}, "PBEsol against r²SCAN": {"on_each_member's_sign": {"agree": 4, "disagree": 0}, "on_each_pair's_order": {"agree": 5, "disagree": 0, "too_close_to_tell": 1}, "mean_difference": 0.0258, "mean_absolute_difference_as_percent_of_the_mean_size": 5.1, "mean_absolute_difference_in_changes_between_members_as_percent_of_their_mean_size": 28.8}, "RPBE against r²SCAN": {"on_each_member's_sign": {"agree": 4, "disagree": 0}, "on_each_pair's_order": {"agree": 5, "disagree": 0, "too_close_to_tell": 1}, "mean_difference": 0.0105, "mean_absolute_difference_as_percent_of_the_mean_size": 6.2, "mean_absolute_difference_in_changes_between_members_as_percent_of_their_mean_size": 37.7}}}, {"quantity": "the ballistic conductance per area along [1-1-1], in 1/(fΩ m²)", "methods_and_checks": ["Plane-wave DFT in VASP, for perfect, free-standing cuts through the crystal, relaxed in r²SCAN, and scaled to each other method's lattice. The cover has one atom in each repeat of the bare film, or 4.9 per nm². It's perfectly ordered, so it changes the bands but scatters nothing. Its atoms lie 4.8 Å apart, in rows that are 4.2 Å apart and run at 0° to [001] and 61° to [1-1-1]. Sizes are nominal. The ballistic conductance counts the open channels at 300 K, and isn't a resistivity. It hasn't been checked against measurements."], "members": [{"member": "0.57 nm, of Al6Cu2O", "r²SCAN": 0.366, "PBEsol": 0.415, "RPBE": 0.417}, {"member": "0.99 nm, of Al10Cu4O", "r²SCAN": 0.592, "PBEsol": 0.613, "RPBE": 0.611}, {"member": "1.84 nm, of Al18Cu8O", "r²SCAN": 0.573, "PBEsol": 0.587, "RPBE": 0.572}, {"member": "3.11 nm, of Al30Cu14O", "r²SCAN": 0.596, "PBEsol": 0.631, "RPBE": 0.637}], "agreement": {"margin": 0.03, "all methods": {"on_each_member's_sign": {"agree": 4, "disagree": 0}, "on_each_pair's_order": {"agree": 3, "disagree": 0, "too_close_to_tell": 3}}, "PBEsol against r²SCAN": {"on_each_member's_sign": {"agree": 4, "disagree": 0}, "on_each_pair's_order": {"agree": 3, "disagree": 0, "too_close_to_tell": 3}, "mean_difference": 0.0298, "mean_absolute_difference_as_percent_of_the_mean_size": 5.6, "mean_absolute_difference_in_changes_between_members_as_percent_of_their_mean_size": 16.8}, "RPBE against r²SCAN": {"on_each_member's_sign": {"agree": 4, "disagree": 0}, "on_each_pair's_order": {"agree": 3, "disagree": 0, "too_close_to_tell": 3}, "mean_difference": 0.0275, "mean_absolute_difference_as_percent_of_the_mean_size": 5.3, "mean_absolute_difference_in_changes_between_members_as_percent_of_their_mean_size": 25.1}}}, {"quantity": "the adsorption energy over half a molecule, in eV", "methods_and_checks": ["Plane-wave DFT in VASP, for perfect, free-standing cuts through the crystal, relaxed in r²SCAN, and scaled to each other method's lattice. The cover has one atom in each repeat of the bare film, or 4.9 per nm². It's perfectly ordered, so it changes the bands but scatters nothing. Its atoms lie 4.8 Å apart, in rows that are 4.2 Å apart and run at 0° to [001] and 61° to [1-1-1]. Sizes are nominal. The ballistic conductance counts the open channels at 300 K, and isn't a resistivity. It hasn't been checked against measurements."], "members": [{"member": "0.57 nm, of Al6Cu2O", "r²SCAN": -4.28, "PBEsol": -4.04, "RPBE": -3.81}, {"member": "0.99 nm, of Al10Cu4O", "r²SCAN": -4.23, "PBEsol": -4.01, "RPBE": -3.8}, {"member": "1.84 nm, of Al18Cu8O", "r²SCAN": -4.41, "PBEsol": -4.16, "RPBE": -3.85}, {"member": "3.11 nm, of Al30Cu14O", "r²SCAN": -4.38, "PBEsol": -4.13, "RPBE": -3.8}], "agreement": {"margin": 0.03, "all methods": {"on_each_member's_sign": {"agree": 4, "disagree": 0}, "on_each_pair's_order": {"agree": 2, "disagree": 0, "too_close_to_tell": 4}}, "PBEsol against r²SCAN": {"on_each_member's_sign": {"agree": 4, "disagree": 0}, "on_each_pair's_order": {"agree": 4, "disagree": 0, "too_close_to_tell": 2}, "mean_difference": 0.24, "mean_absolute_difference_as_percent_of_the_mean_size": 5.5, "mean_absolute_difference_in_changes_between_members_as_percent_of_their_mean_size": 15.6}, "RPBE against r²SCAN": {"on_each_member's_sign": {"agree": 4, "disagree": 0}, "on_each_pair's_order": {"agree": 2, "disagree": 0, "too_close_to_tell": 4}, "mean_difference": 0.51, "mean_absolute_difference_as_percent_of_the_mean_size": 11.8, "mean_absolute_difference_in_changes_between_members_as_percent_of_their_mean_size": 84.4}}}]}